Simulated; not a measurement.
{"material": "P-3m1 Ta₂C(01-11) on Fdd2 Ba₃P₄(110)", "family": "metals on semiconductors and insulators", "design": {"substrate": "Ba3P4", "film": "Ta2C", "fit": 1}, "method": "One abrupt interface between two stoichiometric slabs in vacuum, at 0 K, with the film strained to the substrate. Indices are on the axes of each space group's standard setting. Each crystal was relaxed beforehand in r²SCAN+rVV10 in VASP. The learned potential PET-MAD ranked its faces and endings, and with D3 chose the arrangement, and but for magnetic metals and some other magnets set the film's thinning and inner displacements and each slab's far face, which DFT holds as they are. r²SCAN+rVV10 in our DFT code (PAW, 480 eV, dipole correction) relaxed up to 6 Å on each side of the interface, and the same atoms of each slab alone, for up to three pairs of endings. The values are those of the pair with the highest work of separation less the cost of its two cuts, which is the potential's less what the bare slabs gain in DFT. Band edges are those of the unstrained bulk crystals in HSE06, plus any spin–orbit shift from r²SCAN in VASP, lined up by the atoms' potentials in each slab's middle, and followed to the interface along any field there.", "check_against_measurements": {"summary": "The barriers were compared with published measurements on 249 pairs, whatever face was measured and with a pair's two barriers related by its measured gap, and were 0.45 eV off for electrons and 0.53 for holes (root mean square), with the largest misses on wide gaps. Their differences between two substrates under one metal beat predicting none, though for electrons only narrowly without the gaps of over 5 eV, but those between two metals on one substrate didn't: they were 0.44 eV off against 0.38, though 70% of those measured at 0.2 eV or more had the right sign. The works were compared with those of 62 pairs, mostly from liquid drops on ceramics or glass and then raised by 28% (the median by which the solid metals' calculated surface energies exceed their liquids' measured surface tensions), and were 0.76 J/m² too high on average, most of all on nitrides, SiC and diamond, and their differences were worse than predicting none (1.04 against 0.54 J/m²). The dipole is unchecked. Where two metals' barriers were calculated to differ by 0.65 eV or more, the measured difference was typically a third of that, so a ranking of metals is the calculation's, and may not hold in real contacts. The 25 electron barriers that were calculated at 0.6 eV or less, with 1.5 eV or more for holes, were 0.5 eV too low on average. About a fifth of the library was added after this comparison: most of its magnets, ordered alloys and semimetals, every crystal of over 24 atoms, and those with Pr, Nd or a noble gas. Eleven electron barriers with those metals, seven of them Cr's, were then 0.77 eV off, or 0.43 without Cr on BN, which was 2.2 eV too low. Three more were stopped unfinished.", "properties": {"electron barrier": {"bar": "missed, with an error in a change of substrate of 0.63 eV, against a bar of 0.40 and 1.31 for predicting no change", "least_change_taken_as_resolved": "0.65 eV"}, "hole barrier": {"bar": "missed, with an error in a change of substrate of 0.80 eV, against a bar of 0.40 and 1.71 for predicting no change", "least_change_taken_as_resolved": "0.8 eV"}}, "failed": {"a barrier's change between two metals on one substrate": "an error of 0.44 eV, against a bar of 0.40 and 0.38 for predicting no change", "work of separation": "an error in a change of 1.04 J/m², against a bar of 0.45 and 0.54 for predicting no change"}}, "known_limit": "Against measurements of liquid metals on crystals with a gap, this method's works of separation did worse than predicting no change. They are those of ideal, clean faces, and can be many times the measured ones, above all on diamond, SiC and nitrides. Our DFT code often warns that a k-mesh, which is shifted off Γ, lacks the crystal's symmetry. For 107 bulk crystals with that warning, the HSE06 gaps were within 0.1 eV of VASP's. Its effect on the slabs is untested.", "warnings": ["Nothing tests how far the two crystals would react in time, or whether this interface could be grown. Other faces, endings or oxygen contents can give very different values."], "caution": "Some of these results are doubtful; see the notes after them.", "substrate": {"formula": "Ba3P4", "space_group": "Fdd2", "lattice_lengths_A": [14.824, 18.217, 6.184], "face": "(110)", "cells_in_the_ending": 1, "outer_planes_before_relaxing": "P, Ba₂ at 0.7 Å, P₃ at 1.8 Å, Ba₂ at 2.6 Å", "on_the_relaxed_bare_face": "each element's outermost atom lies at a depth of 0.0 Å for Ba and 0.8 Å for P", "hse06_gap_eV": 1.07, "r2scan_rvv10_gap_without_spin_orbit_coupling_eV": 0.64, "spin_orbit_coupling_included": true, "bare_ionisation_energy_eV": 2.6, "bare_electron_affinity_eV": 1.53}, "film": {"formula": "Ta2C", "space_group": "P-3m1", "lattice_lengths_A": [3.103, 3.103, 4.935], "face": "(01-11)", "cells_in_the_ending": 1, "outer_planes_before_relaxing": "TaC, Ta at 0.4 Å, TaC at 2.5 Å, Ta at 2.7 Å", "on_the_relaxed_bare_face": "each element's outermost atom lies at a depth of 0.0 Å for C and 0.1 Å for Ta", "note": "The lattice lengths are the unstrained crystal's, and the bare levels the strained film's.", "bare_work_function_eV": 4.55}, "fit": "4 cells of Ta₂C(01-11) on 1 of Ba₃P₄(110), with [2-1-10] along [001], in 72.6 Å² and 116 atoms; the film is strained by +4.5% and −0.3% in the plane and −1.4% along its normal", "values": {"electron_barrier_eV": 0.34, "hole_barrier_eV": 0.73, "work_of_separation_J_per_m2": 1.93, "shortest_distance_across_A": 2.45, "interface_dipole_eV": 2.68}, "standard_errors": {}, "definitions": {"electron_barrier_eV": "The substrate's conduction edge less the Fermi level.", "hole_barrier_eV": "The Fermi level less the substrate's valence edge.", "work_of_separation_J_per_m2": "The energy to part the interface into two relaxed slabs, with the film still strained.", "shortest_distance_across_A": "The shortest distance between an atom of the substrate and one of the film.", "interface_dipole_eV": "How far joining raises the film's levels against the substrate's, from where a common vacuum level puts them."}, "search": ["the learned potential PET-MAD, with D3's dispersion, relaxed 32 placings, and has a work of separation of 1.97 J/m² for this one", "Ba₃P₄ ends, before relaxing and in one cell of its face, in P, Ba₂ at 0.7 Å, P₃ at 1.8 Å, Ba₂ at 2.6 Å", "Ta₂C ends, before relaxing and in one cell of its face, in TaC, Ta at 0.4 Å, TaC at 2.5 Å, Ta at 2.7 Å"], "other_endings": [], "bonding": "shortest distance across 2.45 Å (Ta–P, the film's atom first); contacts within 1.17 times their covalent radii and 0.7 Å of both atoms' shortest: Ta–P 8.3 per nm² at 2.45–2.74 Å, C–Ba 2.8 per nm² at 3.21–3.25 Å, Ta–Ba 2.8 per nm² at 3.23–3.40 Å", "structure": {"cell_A": [[6.184, 0.0, 0.0], [0.0, 11.743, 0.0], [0.0, 0.0, 48.0]], "symbols": "P Ba Ba P P P Ba Ba P P P Ba Ba P P Ba Ba P P P Ba Ba P P P Ba Ba P P Ba Ba P P P Ba Ba P P P Ba Ba P P Ba Ba P P P Ba Ba P P P Ba Ba P Ta C Ta Ta C Ta Ta C Ta Ta C Ta Ta C Ta Ta C Ta Ta C Ta Ta C Ta Ta C Ta Ta C Ta Ta C Ta Ta C Ta Ta C Ta Ta C Ta Ta C Ta Ta C Ta Ta C Ta Ta C Ta Ta C Ta Ta C Ta", "substrate_atoms": 56, "positions_from_the_learned_potential_A": [[0.3, 8.52, 7.02], [0.13, 11.53, 7.73], [1.53, 5.77, 7.74], [1.63, 8.86, 8.72], [4.81, 4.76, 8.7], [6.12, 2.97, 8.65], [3.1, 2.47, 9.9], [4.67, 8.11, 9.54], [6.15, 1.51, 10.44], [4.7, 11.54, 10.38], [1.53, 7.47, 10.57], [1.6, 10.56, 11.52], [0.04, 4.65, 11.62], [0.13, 7.81, 12.27], [3.22, 3.84, 12.74], [3.15, 7.02, 13.38], [4.69, 1.05, 13.5], [4.6, 4.17, 14.45], [1.68, 0.13, 14.49], [3.05, 10.13, 14.52], [0.0, 9.36, 15.38], [1.55, 3.48, 15.38], [3.05, 8.58, 16.24], [1.68, 6.84, 16.26], [4.6, 2.8, 16.31], [4.69, 5.92, 17.26], [3.15, 11.69, 17.38], [3.22, 3.13, 18.02], [0.13, 10.9, 18.49], [0.05, 2.34, 19.12], [1.6, 8.11, 19.24], [1.51, 11.23, 20.2], [4.77, 7.19, 20.24], [6.15, 5.45, 20.27], [3.1, 4.68, 21.13], [4.64, 10.55, 21.13], [6.15, 3.91, 21.99], [4.77, 2.16, 22.01], [1.51, 9.87, 22.06], [1.6, 1.24, 23.01], [0.05, 7.02, 23.13], [0.13, 10.2, 23.77], [3.06, 6.18, 24.26], [3.26, 9.4, 24.7], [4.71, 3.5, 24.95], [4.48, 6.65, 25.93], [1.7, 2.35, 26.1], [3.26, 0.77, 25.82], [0.28, 11.4, 26.94], [1.42, 5.38, 27.02], [3.32, 11.06, 27.46], [0.25, 9.85, 29.85], [4.49, 5.34, 27.71], [3.91, 8.31, 28.75], [3.76, 2.31, 28.63], [1.46, 3.96, 29.92], [4.76, 7.88, 40.9], [4.76, 0.52, 40.98], [0.12, 10.75, 40.69], [4.75, 0.67, 38.67], [0.12, 10.84, 38.59], [4.75, 9.26, 38.42], [0.12, 11.06, 36.41], [4.75, 9.49, 36.25], [0.12, 7.92, 36.08], [4.75, 9.73, 34.06], [0.1, 8.14, 33.92], [0.15, 0.68, 33.81], [0.08, 8.24, 31.77], [1.64, 6.78, 31.55], [4.82, 11.13, 31.45], [3.21, 2.01, 40.9], [3.21, 6.39, 40.98], [4.75, 4.88, 40.69], [3.21, 6.54, 38.67], [4.75, 4.97, 38.59], [3.21, 3.38, 38.42], [4.75, 5.19, 36.41], [3.21, 3.62, 36.25], [4.76, 2.05, 36.08], [3.22, 3.86, 34.05], [4.77, 2.26, 33.92], [4.74, 6.56, 33.79], [4.8, 2.38, 31.87], [0.15, 0.89, 31.56], [3.14, 5.26, 31.44], [1.67, 7.88, 40.9], [1.66, 0.52, 40.98], [3.21, 10.75, 40.69], [1.66, 0.67, 38.67], [3.21, 10.84, 38.59], [1.66, 9.26, 38.42], [3.21, 11.06, 36.41], [1.66, 9.49, 36.25], [3.21, 7.92, 36.08], [1.63, 9.73, 34.06], [3.19, 8.13, 33.93], [3.23, 0.68, 33.79], [3.17, 8.26, 31.89], [4.69, 6.77, 31.47], [1.71, 11.14, 31.44], [0.12, 2.01, 40.9], [0.12, 6.39, 40.98], [1.66, 4.88, 40.69], [0.12, 6.54, 38.67], [1.66, 4.97, 38.59], [0.12, 3.38, 38.42], [1.66, 5.19, 36.41], [0.12, 3.62, 36.25], [1.66, 2.05, 36.08], [0.15, 3.85, 34.06], [1.69, 2.26, 33.92], [1.63, 6.55, 33.81], [1.71, 2.35, 31.79], [3.27, 0.88, 31.46], [0.06, 5.28, 31.47]], "relaxed_positions_A": [[0.3, 8.52, 7.02], [0.13, 11.53, 7.73], [1.53, 5.77, 7.74], [1.63, 8.86, 8.72], [4.81, 4.76, 8.7], [6.12, 2.97, 8.65], [3.1, 2.47, 9.9], [4.67, 8.11, 9.54], [6.15, 1.51, 10.44], [4.7, 11.54, 10.38], [1.53, 7.47, 10.57], [1.6, 10.56, 11.52], [0.04, 4.65, 11.62], [0.13, 7.81, 12.27], [3.22, 3.84, 12.74], [3.15, 7.02, 13.38], [4.69, 1.05, 13.5], [4.6, 4.17, 14.45], [1.68, 0.13, 14.49], [3.05, 10.13, 14.52], [0.0, 9.36, 15.38], [1.55, 3.48, 15.38], [3.05, 8.58, 16.24], [1.68, 6.84, 16.26], [4.6, 2.8, 16.31], [4.69, 5.92, 17.26], [3.15, 11.69, 17.38], [3.22, 3.13, 18.02], [0.13, 10.9, 18.49], [0.05, 2.34, 19.12], [1.6, 8.11, 19.24], [1.51, 11.23, 20.2], [4.77, 7.19, 20.24], [6.15, 5.45, 20.27], [3.1, 4.68, 21.13], [4.64, 10.55, 21.13], [6.15, 3.91, 21.99], [4.77, 2.16, 22.01], [1.51, 9.87, 22.06], [1.6, 1.24, 23.01], [0.05, 7.02, 23.13], [0.13, 10.2, 23.77], [3.1, 6.21, 24.27], [3.27, 9.39, 24.73], [4.72, 3.52, 24.96], [4.52, 6.65, 25.97], [1.75, 2.38, 26.08], [3.28, 0.77, 25.79], [0.33, 11.44, 26.93], [1.43, 5.4, 27.02], [3.37, 11.08, 27.45], [0.31, 9.79, 29.86], [4.51, 5.36, 27.78], [3.9, 8.32, 28.74], [3.74, 2.32, 28.63], [1.35, 3.88, 29.91], [4.75, 7.89, 40.93], [4.75, 0.53, 41.0], [0.11, 10.76, 40.71], [4.75, 0.68, 38.69], [0.11, 10.85, 38.61], [4.75, 9.26, 38.45], [0.11, 11.07, 36.43], [4.75, 9.5, 36.27], [0.11, 7.93, 36.11], [4.75, 9.71, 34.09], [0.09, 8.11, 33.93], [0.15, 0.65, 33.8], [0.07, 8.23, 31.77], [1.62, 6.75, 31.57], [4.78, 11.08, 31.46], [3.21, 2.02, 40.93], [3.21, 6.4, 41.0], [4.75, 4.89, 40.71], [3.2, 6.55, 38.69], [4.75, 4.98, 38.61], [3.2, 3.39, 38.45], [4.75, 5.2, 36.43], [3.21, 3.63, 36.27], [4.75, 2.06, 36.11], [3.21, 3.84, 34.08], [4.77, 2.24, 33.94], [4.72, 6.53, 33.8], [4.8, 2.38, 31.86], [0.15, 0.86, 31.58], [3.17, 5.22, 31.45], [1.66, 7.89, 40.93], [1.66, 0.53, 41.0], [3.2, 10.76, 40.71], [1.66, 0.68, 38.69], [3.2, 10.85, 38.61], [1.66, 9.26, 38.45], [3.21, 11.07, 36.43], [1.66, 9.5, 36.27], [3.21, 7.93, 36.11], [1.64, 9.7, 34.09], [3.19, 8.11, 33.95], [3.23, 0.66, 33.79], [3.16, 8.25, 31.88], [4.69, 6.77, 31.48], [1.73, 11.09, 31.46], [0.12, 2.02, 40.93], [0.11, 6.4, 41.0], [1.66, 4.89, 40.71], [0.11, 6.55, 38.69], [1.66, 4.98, 38.61], [0.11, 3.39, 38.45], [1.66, 5.2, 36.43], [0.11, 3.63, 36.27], [1.66, 2.06, 36.11], [0.13, 3.83, 34.09], [1.68, 2.24, 33.94], [1.63, 6.52, 33.8], [1.72, 2.35, 31.79], [3.26, 0.88, 31.47], [0.03, 5.24, 31.48]], "largest_force_eV_per_A": 0.06}, "notes_on_the_results": {"warnings": ["The joined cell has rearranged, moving an atom of P in Ba₃P₄ by 2.6 Å, and another search could end elsewhere.", "The crystals have begun to react or mix, and the values include that. These atoms have lost at least half of their shortest bonds to their own crystal, and are bonded to the other: 2 P of Ba₃P₄ (from P to Ta).", "Alone, the slab of Ba₃P₄ has rearranged, moving an atom of P by 3.2 Å. Its bare levels are that slab's, and the work is measured against it."]}, "run_times": ["structure search with the learned potential PET-MAD and D3 (116 atoms): 210 s on 16 vCPUs (AMD EPYC).", "r²SCAN+rVV10 potentials and edges of a bulk crystal in our DFT code (14 atoms): 18 s on 16 vCPUs (Intel Xeon).", "HSE06 band edges of a bulk crystal in our DFT code (14 atoms): 19 s on 16 vCPUs (AMD EPYC).", "r²SCAN+rVV10 relaxation of a slab in our DFT code, 3 runs (56 to 116 atoms): 109 to 667 s each on 16 vCPUs (Intel Xeon).", "r²SCAN+rVV10 single point of a slab in our DFT code, 3 runs (56 to 116 atoms): 36 to 543 s each on 16 vCPUs (AMD EPYC, Intel Xeon)."]}